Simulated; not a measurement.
{"material": "Fd-3m ZnAl₂S₄(111) on P6₃/mmc SrIn₂P₂(0001)", "family": "junctions of semiconductors and insulators", "design": {"substrate": "SrIn2P2", "film": "ZnAl2S4", "fit": 1}, "method": "One abrupt interface between two stoichiometric slabs in vacuum, at 0 K, with the film strained to the substrate. Indices are on the axes of each space group's standard setting. Each crystal was relaxed beforehand in r²SCAN+rVV10 in VASP. The learned potential PET-MAD ranked its faces and endings, and with D3 chose the arrangement, and but for magnetic metals and some other magnets set the film's thinning and inner displacements and each slab's far face, which DFT holds as they are. r²SCAN+rVV10 in our DFT code (PAW, 480 eV, dipole correction) relaxed up to 6 Å on each side of the interface, and the same atoms of each slab alone, for up to three pairs of endings. The values are those of the pair with the highest work of separation less the cost of its two cuts, which is the potential's less what the bare slabs gain in DFT. Band edges are those of the unstrained bulk crystals in HSE06, plus any spin–orbit shift from r²SCAN in VASP, lined up by the atoms' potentials in each slab's middle, and followed to the interface along any field there.", "check_against_measurements": {"summary": "The valence offsets were compared with published measurements on 103 pairs, whatever face was measured, and the conduction offsets on 40, many of them derived from measured gaps. They were 0.91 and 0.93 eV off (root mean square). Half of the valence offsets were within 0.38 eV, but 19 missed by over 1 eV, and the worst by 3.9 eV. Sorted afterwards, those with a face that is said to be made neutral by a partly filled plane, or with a warning of a field, did no better than predicting no change, and those with a gap of over 6 eV were about 1.2 eV off. The work and the dipole are unchecked. About a fifth of the library was added after this comparison: most of its magnets, ordered alloys and semimetals, every crystal of over 24 atoms, and those with Pr, Nd or a noble gas.", "properties": {"valence offset": {"bar": "missed, with a mean error in a change of 0.92 eV, against a bar of 0.35 and 1.76 for predicting no change", "least_change_taken_as_resolved": "0.95 eV"}, "conduction offset": {"bar": "missed, with a mean error in a change of 0.70 eV, against a bar of 0.35 and 1.42 for predicting no change", "least_change_taken_as_resolved": "0.95 eV"}}}, "known_limit": "Our DFT code often warns that a k-mesh, which is shifted off Γ, lacks the crystal's symmetry. For 107 bulk crystals with that warning, the HSE06 gaps were within 0.1 eV of VASP's. Its effect on the slabs is untested.", "warnings": ["Nothing tests how far the two crystals would react in time, or whether this interface could be grown. Other faces, endings or oxygen contents can give very different values."], "caution": "Some of these results are doubtful; see the notes after them.", "substrate": {"formula": "SrIn2P2", "space_group": "P6_3/mmc", "lattice_lengths_A": [4.108, 4.108, 17.88], "face": "(0001)", "cells_in_the_ending": 1, "outer_planes_before_relaxing": "In, P at 1.1 Å", "on_the_relaxed_bare_face": "each element's outermost atom lies at a depth of 0.0 Å for In, 1.7 Å for P and 3.7 Å for Sr", "hse06_gap_eV": 1.0, "r2scan_rvv10_gap_without_spin_orbit_coupling_eV": 0.78, "spin_orbit_coupling_included": true, "bare_ionisation_energy_eV": 4.54, "bare_electron_affinity_eV": 3.54}, "film": {"formula": "ZnAl2S4", "space_group": "Fd-3m", "lattice_lengths_A": [9.982, 9.982, 9.982], "face": "(111)", "cells_in_the_ending": 2, "outer_planes_before_relaxing": "Al, Zn₂ at 0.7 Å, S₈ at 1.5 Å, Al₆ at 2.9 Å", "on_the_relaxed_bare_face": "each element's outermost atom lies at a depth of 0.0 Å for Al, 0.6 Å for Zn and 0.7 Å for S", "note": "The lattice lengths are the unstrained crystal's, and the bare levels the strained film's.", "hse06_gap_eV": 3.41, "r2scan_rvv10_gap_without_spin_orbit_coupling_eV": 2.87, "spin_orbit_coupling_included": true, "bare_ionisation_energy_eV": 6.17, "bare_electron_affinity_eV": 2.75}, "fit": "2 cells of ZnAl₂S₄(111) on 6 of SrIn₂P₂(0001), with [1-10] along [1-100], in 87.7 Å² and 202 atoms; the film is strained by +0.8% and +0.8% in the plane and −0.3% along its normal", "values": {"valence_offset_eV": -1.74, "conduction_offset_eV": 0.67, "work_of_separation_J_per_m2": 1.31, "shortest_distance_across_A": 2.46, "interface_dipole_eV": -0.11, "alignment": "straddling (type I), with the lower conduction edge in SrIn₂P₂ and the higher valence edge in SrIn₂P₂"}, "standard_errors": {}, "definitions": {"valence_offset_eV": "The film's valence edge less the substrate's.", "conduction_offset_eV": "The film's conduction edge less the substrate's.", "work_of_separation_J_per_m2": "The energy to part the interface into two relaxed slabs, with the film still strained.", "shortest_distance_across_A": "The shortest distance between an atom of the substrate and one of the film.", "interface_dipole_eV": "How far joining raises the film's levels against the substrate's, from where a common vacuum level puts them."}, "search": ["the learned potential PET-MAD, with D3's dispersion, relaxed 32 placings, and has a work of separation of 1.27 J/m² for this one", "SrIn₂P₂ ends, before relaxing and in one cell of its face, in In, P at 1.1 Å", "ZnAl₂S₄(111) is made neutral by a partly filled outer plane, and ends, before relaxing and in 2 cells of its face, in Al, Zn₂ at 0.7 Å, S₈ at 1.5 Å, Al₆ at 2.9 Å"], "other_endings": [], "bonding": "shortest distance across 2.46 Å (Zn–In, the film's atom first); contacts within 1.17 times their covalent radii and 0.7 Å of both atoms' shortest: Zn–In 2.3 per nm² at 2.46–2.48 Å, Al–In 1.1 per nm² at 2.49 Å, S–In 2.3 per nm² at 2.73–2.82 Å", "structure": {"cell_A": [[0.0, 7.115, 0.0], [-12.323, 0.0, 0.0], [0.0, 0.0, 61.44]], "symbols": "In P Sr P In In P Sr P In In P Sr P In In P Sr P In In P Sr P In In P Sr P In In P Sr P In In P Sr P In In P Sr P In In P Sr P In In P Sr P In In P Sr P In In P Sr P In In P Sr P In In P Sr P In In P Sr P In In P Sr P In In P Sr P In Al Zn Zn S S S S S S S S Al Al Al Al Al Al S S S S S S S S Zn Zn Al Al Zn Zn S S S S S S S S Al Al Al Al Al Al S S S S S S S S Zn Zn Al Al Zn Zn S S S S S S S S Al Al Al Al Al Al S S S S S S S S Zn Zn Al Al Zn Zn S S S S S S S S Al Al Al Al Al Al S S S S S S S S Zn Zn Al", "substrate_atoms": 90, "positions_from_the_learned_potential_A": [[-6.16, 1.19, 6.77], [-8.22, 2.37, 7.98], [-8.21, 0.0, 9.91], [-6.16, 1.19, 11.89], [-8.22, 2.37, 13.03], [-8.22, 2.37, 15.81], [-6.16, 1.19, 16.94], [-8.22, 0.0, 18.89], [-8.22, 2.37, 20.83], [-6.16, 1.19, 21.97], [-6.16, 1.19, 24.75], [-8.22, 2.37, 25.88], [-8.21, 7.09, 27.93], [-6.23, 1.3, 29.97], [-8.23, 2.37, 31.57], [-8.22, 4.74, 6.77], [-10.27, 5.93, 7.98], [-10.27, 3.56, 9.91], [-8.22, 4.74, 11.89], [-10.27, 5.93, 13.03], [-10.27, 5.93, 15.81], [-8.22, 4.74, 16.94], [-10.27, 3.56, 18.89], [-10.27, 5.93, 20.83], [-8.22, 4.74, 21.97], [-8.22, 4.74, 24.75], [-10.27, 5.93, 25.88], [-10.23, 3.51, 27.85], [-8.29, 4.62, 30.02], [-10.27, 5.93, 31.07], [-2.05, 1.19, 6.77], [-4.11, 2.37, 7.98], [-4.11, 0.0, 9.91], [-2.05, 1.19, 11.89], [-4.11, 2.37, 13.03], [-4.11, 2.37, 15.81], [-2.05, 1.19, 16.94], [-4.11, 0.0, 18.89], [-4.11, 2.37, 20.83], [-2.05, 1.19, 21.97], [-2.05, 1.19, 24.75], [-4.11, 2.37, 25.88], [-4.17, 0.01, 27.81], [-2.14, 1.26, 29.63], [-4.11, 2.37, 30.98], [-4.11, 4.74, 6.77], [-6.16, 5.93, 7.98], [-6.16, 3.56, 9.91], [-4.11, 4.74, 11.89], [-6.16, 5.93, 13.03], [-6.16, 5.93, 15.81], [-4.11, 4.74, 16.94], [-6.16, 3.56, 18.89], [-6.16, 5.93, 20.83], [-4.11, 4.74, 21.97], [-4.11, 4.74, 24.75], [-6.16, 5.93, 25.88], [-6.22, 3.54, 27.84], [-4.13, 4.65, 29.66], [-6.12, 5.92, 30.82], [-10.27, 1.19, 6.77], [0.0, 2.37, 7.98], [-12.32, 0.0, 9.91], [-10.27, 1.19, 11.89], [0.0, 2.37, 13.03], [0.0, 2.37, 15.81], [-10.27, 1.19, 16.94], [0.0, 0.0, 18.89], [0.0, 2.37, 20.83], [-10.27, 1.19, 21.97], [-10.27, 1.19, 24.75], [0.0, 2.37, 25.88], [-12.29, 0.04, 27.82], [-10.14, 1.16, 29.99], [-0.04, 2.38, 30.76], [-0.0, 4.74, 6.77], [-2.05, 5.93, 7.98], [-2.05, 3.56, 9.91], [0.0, 4.74, 11.89], [-2.05, 5.93, 13.03], [-2.05, 5.93, 15.81], [0.0, 4.74, 16.94], [-2.05, 3.56, 18.89], [-2.05, 5.93, 20.83], [0.0, 4.74, 21.97], [0.0, 4.74, 24.75], [-2.05, 5.93, 25.88], [-2.03, 3.58, 27.74], [-12.21, 4.79, 29.67], [-2.04, 5.93, 30.46], [-4.09, 2.38, 54.67], [-12.03, 2.38, 53.85], [-6.4, 5.94, 54.06], [-11.24, 4.36, 53.94], [-2.11, 2.37, 53.84], [-11.25, 0.4, 53.94], [-5.09, 0.65, 53.84], [-8.51, 5.93, 53.98], [-5.1, 4.11, 53.84], [-8.21, 2.38, 53.77], [-2.09, 5.93, 53.73], [-2.99, 4.25, 52.37], [-6.35, 2.38, 52.37], [-2.99, 0.5, 52.37], [-9.31, 0.6, 52.6], [-12.31, 5.94, 52.56], [-9.31, 4.16, 52.6], [-4.13, 2.38, 51.24], [-10.28, 5.93, 51.2], [-1.08, 0.47, 51.04], [-10.12, 2.38, 51.09], [-1.08, 4.28, 51.04], [-7.31, 4.06, 51.06], [-4.02, 5.94, 51.04], [-7.31, 0.69, 51.06], [-12.28, 2.38, 50.29], [-6.23, 5.93, 50.27], [-8.24, 2.38, 49.59], [-2.07, 5.93, 49.59], [-4.13, 2.37, 48.86], [-10.29, 5.93, 48.86], [-3.03, 4.29, 48.1], [-6.33, 2.38, 48.1], [-3.03, 0.46, 48.1], [-9.19, 0.73, 48.1], [-0.17, 5.94, 48.1], [-9.19, 4.02, 48.1], [-0.02, 2.38, 47.99], [-6.18, 5.93, 47.99], [-7.21, 4.15, 46.72], [-10.29, 2.37, 46.72], [-7.21, 0.6, 46.72], [-1.05, 0.6, 46.72], [-4.13, 5.93, 46.72], [-1.05, 4.15, 46.72], [-8.23, 2.37, 45.44], [-2.07, 5.93, 45.44], [-5.23, 0.46, 45.33], [-1.93, 2.37, 45.34], [-5.23, 4.29, 45.33], [-11.39, 4.02, 45.33], [-8.09, 5.93, 45.34], [-11.39, 0.73, 45.33], [-4.13, 2.38, 44.57], [-10.29, 5.93, 44.57], [-0.02, 2.38, 43.84], [-6.18, 5.93, 43.84], [-8.23, 2.37, 43.12], [-2.07, 5.93, 43.12], [-7.14, 4.29, 42.36], [-10.44, 2.38, 42.35], [-7.13, 0.46, 42.36], [-0.97, 0.73, 42.36], [-4.28, 5.94, 42.35], [-0.97, 4.02, 42.36], [-4.13, 2.38, 42.25], [-10.29, 5.93, 42.25], [-11.32, 4.15, 40.97], [-2.07, 2.37, 40.97], [-11.31, 0.6, 40.97], [-5.16, 0.6, 40.97], [-8.24, 5.93, 40.97], [-5.15, 4.15, 40.97], [-0.02, 2.37, 39.7], [-6.18, 5.93, 39.7], [-9.33, 0.46, 39.59], [-6.03, 2.37, 39.59], [-9.34, 4.29, 39.59], [-3.17, 4.02, 39.59], [-12.2, 5.93, 39.59], [-3.18, 0.73, 39.59], [-8.24, 2.38, 38.83], [-2.08, 5.93, 38.83], [-4.13, 2.38, 38.1], [-10.29, 5.93, 38.1], [-12.3, 2.38, 37.39], [-6.22, 5.93, 37.37], [-11.18, 4.28, 36.6], [-2.23, 2.38, 36.67], [-11.18, 0.48, 36.59], [-5.12, 0.76, 36.6], [-8.4, 5.93, 36.52], [-5.12, 3.99, 36.6], [-8.23, 2.37, 36.48], [-2.08, 5.94, 36.58], [-3.14, 4.12, 35.34], [-6.22, 2.37, 35.12], [-3.13, 0.63, 35.34], [-9.23, 0.63, 35.12], [-12.3, 5.93, 35.34], [-9.22, 4.13, 35.12], [-4.09, 2.37, 33.81], [-10.33, 5.93, 33.77], [-1.1, 0.52, 34.07], [-10.11, 2.39, 33.77], [-1.1, 4.24, 34.06], [-7.27, 3.97, 33.75], [-4.02, 5.94, 34.06], [-7.31, 0.74, 33.74], [-12.31, 2.39, 33.22], [-6.22, 5.92, 33.3], [-2.07, 5.94, 32.93]], "relaxed_positions_A": [[-6.16, 1.19, 6.77], [-8.22, 2.37, 7.98], [-8.21, 0.0, 9.91], [-6.16, 1.19, 11.89], [-8.22, 2.37, 13.03], [-8.22, 2.37, 15.81], [-6.16, 1.19, 16.94], [-8.22, 0.0, 18.89], [-8.22, 2.37, 20.83], [-6.16, 1.19, 21.97], [-6.16, 1.19, 24.75], [-8.22, 2.37, 25.88], [-8.2, 7.08, 27.93], [-6.23, 1.3, 29.96], [-8.22, 2.37, 31.55], [-8.22, 4.74, 6.77], [-10.27, 5.93, 7.98], [-10.27, 3.56, 9.91], [-8.22, 4.74, 11.89], [-10.27, 5.93, 13.03], [-10.27, 5.93, 15.81], [-8.22, 4.74, 16.94], [-10.27, 3.56, 18.89], [-10.27, 5.93, 20.83], [-8.22, 4.74, 21.97], [-8.22, 4.74, 24.75], [-10.27, 5.93, 25.88], [-10.23, 3.51, 27.84], [-8.28, 4.63, 29.98], [-10.26, 5.93, 31.04], [-2.05, 1.19, 6.77], [-4.11, 2.37, 7.98], [-4.11, 0.0, 9.91], [-2.05, 1.19, 11.89], [-4.11, 2.37, 13.03], [-4.11, 2.37, 15.81], [-2.05, 1.19, 16.94], [-4.11, 0.0, 18.89], [-4.11, 2.37, 20.83], [-2.05, 1.19, 21.97], [-2.05, 1.19, 24.75], [-4.11, 2.37, 25.88], [-4.17, 0.01, 27.81], [-2.15, 1.26, 29.63], [-4.12, 2.37, 30.98], [-4.11, 4.74, 6.77], [-6.16, 5.93, 7.98], [-6.16, 3.56, 9.91], [-4.11, 4.74, 11.89], [-6.16, 5.93, 13.03], [-6.16, 5.93, 15.81], [-4.11, 4.74, 16.94], [-6.16, 3.56, 18.89], [-6.16, 5.93, 20.83], [-4.11, 4.74, 21.97], [-4.11, 4.74, 24.75], [-6.16, 5.93, 25.88], [-6.22, 3.55, 27.84], [-4.12, 4.64, 29.64], [-6.11, 5.92, 30.81], [-10.27, 1.19, 6.77], [0.0, 2.37, 7.98], [-12.32, 0.0, 9.91], [-10.27, 1.19, 11.89], [0.0, 2.37, 13.03], [0.0, 2.37, 15.81], [-10.27, 1.19, 16.94], [0.0, 0.0, 18.89], [0.0, 2.37, 20.83], [-10.27, 1.19, 21.97], [-10.27, 1.19, 24.75], [0.0, 2.37, 25.88], [-12.29, 0.04, 27.82], [-10.15, 1.17, 29.97], [-0.04, 2.38, 30.75], [-0.0, 4.74, 6.77], [-2.05, 5.93, 7.98], [-2.05, 3.56, 9.91], [0.0, 4.74, 11.89], [-2.05, 5.93, 13.03], [-2.05, 5.93, 15.81], [0.0, 4.74, 16.94], [-2.05, 3.56, 18.89], [-2.05, 5.93, 20.83], [0.0, 4.74, 21.97], [0.0, 4.74, 24.75], [-2.05, 5.93, 25.88], [-2.03, 3.58, 27.74], [-12.21, 4.78, 29.65], [-2.04, 5.93, 30.46], [-4.09, 2.38, 54.68], [-12.04, 2.38, 53.86], [-6.4, 5.94, 54.07], [-11.24, 4.36, 53.96], [-2.11, 2.37, 53.85], [-11.25, 0.4, 53.95], [-5.09, 0.65, 53.86], [-8.51, 5.93, 54.0], [-5.1, 4.11, 53.85], [-8.21, 2.38, 53.78], [-2.09, 5.93, 53.74], [-2.99, 4.25, 52.38], [-6.35, 2.38, 52.38], [-2.99, 0.5, 52.38], [-9.31, 0.6, 52.61], [-12.31, 5.93, 52.57], [-9.31, 4.16, 52.61], [-4.13, 2.38, 51.26], [-10.28, 5.93, 51.21], [-1.08, 0.47, 51.05], [-10.12, 2.38, 51.1], [-1.08, 4.28, 51.05], [-7.31, 4.06, 51.07], [-4.02, 5.93, 51.05], [-7.31, 0.69, 51.07], [-12.28, 2.38, 50.3], [-6.23, 5.93, 50.28], [-8.24, 2.38, 49.6], [-2.08, 5.93, 49.6], [-4.13, 2.37, 48.87], [-10.29, 5.93, 48.87], [-3.03, 4.29, 48.11], [-6.33, 2.38, 48.11], [-3.03, 0.46, 48.11], [-9.19, 0.73, 48.11], [-0.17, 5.93, 48.11], [-9.19, 4.02, 48.11], [-0.02, 2.37, 48.01], [-6.18, 5.93, 48.01], [-7.21, 4.15, 46.73], [-10.29, 2.37, 46.73], [-7.21, 0.6, 46.73], [-1.05, 0.6, 46.73], [-4.13, 5.93, 46.73], [-1.05, 4.15, 46.73], [-8.23, 2.37, 45.45], [-2.07, 5.93, 45.45], [-5.23, 0.46, 45.35], [-1.93, 2.37, 45.35], [-5.23, 4.29, 45.35], [-11.39, 4.02, 45.35], [-8.09, 5.93, 45.35], [-11.39, 0.73, 45.35], [-4.13, 2.38, 44.58], [-10.29, 5.93, 44.58], [-0.02, 2.38, 43.86], [-6.18, 5.93, 43.86], [-8.23, 2.37, 43.13], [-2.07, 5.93, 43.13], [-7.14, 4.29, 42.37], [-10.44, 2.38, 42.37], [-7.14, 0.46, 42.37], [-0.98, 0.73, 42.37], [-4.28, 5.93, 42.37], [-0.97, 4.02, 42.37], [-4.13, 2.37, 42.26], [-10.29, 5.93, 42.26], [-11.32, 4.15, 40.98], [-2.07, 2.37, 40.99], [-11.32, 0.6, 40.98], [-5.16, 0.6, 40.98], [-8.24, 5.93, 40.99], [-5.15, 4.15, 40.98], [-0.02, 2.37, 39.71], [-6.18, 5.93, 39.71], [-9.33, 0.46, 39.6], [-6.03, 2.37, 39.6], [-9.34, 4.29, 39.6], [-3.17, 4.02, 39.6], [-12.2, 5.93, 39.6], [-3.18, 0.73, 39.6], [-8.24, 2.38, 38.84], [-2.08, 5.93, 38.84], [-4.13, 2.38, 38.11], [-10.29, 5.93, 38.11], [-12.31, 2.38, 37.38], [-6.21, 5.93, 37.35], [-11.19, 4.28, 36.61], [-2.24, 2.38, 36.67], [-11.19, 0.47, 36.61], [-5.11, 0.76, 36.6], [-8.4, 5.93, 36.53], [-5.11, 3.98, 36.61], [-8.23, 2.37, 36.49], [-2.08, 5.94, 36.59], [-3.13, 4.13, 35.34], [-6.22, 2.37, 35.12], [-3.13, 0.62, 35.33], [-9.23, 0.62, 35.11], [-12.31, 5.94, 35.34], [-9.22, 4.12, 35.12], [-4.09, 2.38, 33.81], [-10.32, 5.93, 33.77], [-1.09, 0.52, 34.07], [-10.11, 2.39, 33.78], [-1.1, 4.24, 34.07], [-7.28, 3.98, 33.77], [-4.03, 5.94, 34.06], [-7.3, 0.74, 33.76], [-12.31, 2.39, 33.21], [-6.23, 5.92, 33.29], [-2.07, 5.94, 32.94]], "largest_force_eV_per_A": 0.028}, "notes_on_the_results": {"warnings": ["Alone, the slab of SrIn₂P₂ has states deep in its gap, as a face that isn't fully reconstructed does. Its bare levels, the dipole and the work may therefore be far from a real surface's, and so may the line-up where the crystals hardly bond.", "Alone, the slab of ZnAl₂S₄ has states deep in its gap, as a face that isn't fully reconstructed does. Its bare levels, the dipole and the work may therefore be far from a real surface's, and so may the line-up where the crystals hardly bond.", "The joined cell has next to no gap in r²SCAN, so the offsets depend on how the states there are filled."]}, "run_times": ["structure search with the learned potential PET-MAD and D3 (202 atoms): 626 s on 16 vCPUs (AMD EPYC).", "r²SCAN+rVV10 potentials and edges of a bulk crystal in our DFT code, 2 runs (10 to 14 atoms): 7 to 11 s each on 16 vCPUs (Intel Xeon).", "HSE06 band edges of a bulk crystal in our DFT code, 2 runs (10 to 14 atoms): 7 to 12 s each on 16 vCPUs (AMD EPYC).", "r²SCAN+rVV10 relaxation of a slab in our DFT code, 3 runs (90 to 202 atoms): 61 to 333 s each on 16 vCPUs (AMD EPYC).", "r²SCAN+rVV10 single point of a slab in our DFT code, 3 runs (90 to 202 atoms): 90 to 528 s each on 16 vCPUs (Intel Xeon)."]}